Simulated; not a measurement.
{"film": "amorphous In–Zn oxide (In:Zn = 1:2)", "defect": "an oxygen vacancy", "series": "Oxygen vacancies in amorphous In–Zn oxide (In:Zn = 1:2), from site to site", "method": "Plane-wave PAW DFT in our DFT code, at the one k-point (¼, ¼, ¼) and at the film's own fixed lattice. r²SCAN found the structures, with the middle of a smooth cutoff at 330 eV in the searches and then at 540 eV. HSE06, DD-PBE0 and HISS are single points at those structures, at 510 eV. DD-PBE0 has 1/ε∞ = 0.249 of exact exchange, by the film's calculated ε∞, and HISS is a double range-separated hybrid. An even number of electrons was relaxed without spin, and then tested for a lower magnetic state in r²SCAN, but in the hybrids only at saddles with a narrow gap. \"HSE06, relaxed\" is no single point, but has each structure converged again in HSE06. At each charge DFT relaxed starting structures about the site, and for a full shell that stayed there a learned potential proposed more. The lowest form at the site was taken, which needn't be the lowest in the cell. Where hops were searched, it then settled, step by step, into any lower minimum that it reaches with its electrons kept, either over less than 0.2 eV or, if that minimum is no hop away, by a way no higher than its lowest hop. Values are for the settled form unless they say otherwise. A vacancy lies at that O site of the perfect film which is left over when all O are matched to those by the least movement, so it can move while trapped electrons stay on some of the same metals. An ionised one often settles at another site, and its main level then includes that move. Annealing, which wasn't done, would let an ionised one find lower sites and the glass close up further about it, and so raise its levels. A hop moves an O or H by over 1.5 Å to another site, or changes what an H is bonded to. It keeps any trapped electrons at every minimum and saddle on its way, and in r²SCAN has a barrier back of at least 0.15 eV. Its barrier is r²SCAN's highest saddle over the start, with no zero-point energy or correction for images. Where it has several, those within 0.1 eV of that one were tested too, and some lower ones, as where its prefactor is large. Its rate adds the waiting time over any of them that lengthens the wait by a quarter or more in some method. An untested one may still be the slowest. A rate is along that one way, and counts no time in any minimum but the start. A hop's end may fall further. A single hop may be undone, so these aren't the activation energies of diffusion. Climbing-image nudged elastic bands (NEBs) ran towards the likeliest neighbouring minima. A saddle was sought at each hump, and any that converged was relaxed down both sides, until saddles, or NEBs with no hump, joined the two ends, or a few rounds had run. The lowest hops found are given, with each sort of end in turn. Rates are from harmonic transition-state theory with quantum modes and no thermal expansion, times Skodje and Truhlar's tunnelling factor for a parabolic barrier. A prefactor is one saddle's rate divided by exp(−barrier/kT), so it includes the zero-point energy, which the barrier leaves out. Every method's rate has r²SCAN's prefactor, in which any other mode within 15 cm⁻¹ of zero counts as 15. The modes are the whole cell's, at the lower cutoff. Structures and charges are r²SCAN's. In, Ga and Zn count as bonded to O within 2.65, 2.35 and 2.5 Å, and to H within 2.45, 2.2 and 2.25. A bond to O is broken or made if it passes that by 0.15 Å on both sides. Coordinates are in Å from the O, the vacant site, the H or the middle of two H.", "film's_making": "The film is modelled by 7 cubic, periodic and stoichiometric cells of 156 atoms, with no surface and no hydrogen of their own. A learned potential cooled each from a melt, at 10 K/ps from 1,900 to 700 K, at no pressure. 1 more of this film's cells was dropped for beginning to crystallise. r²SCAN relaxed the cells to zero pressure, though a cube keeps a shear stress of about 1 GPa, and aged them: it put a vacancy (neutral, and +2) or a proton at each O, or a hydride beside each metal atom, relaxed, undid that and relaxed again, and kept any form that was over 0.04 eV lower with no O–O or metal–metal bond. A wider search can still find lower ones. A sputtered or ALD film isn't made so, and its structure may differ.", "known_errors": "At 34 sites r²SCAN's search was repeated with twice the effort and another seed. Of their 50 lowest barriers, 37 stayed within 0.05 eV. The rest moved by a median of 24%, and three several-fold, mostly as the defect began in another form. At the full cutoff and with opposite finite differences, 12 hops' r²SCAN prefactors moved by 0.08 of a decade (root mean square; 20%), but the harmonic approximation itself wasn't tested. Converged again in cells eight times as large, in r²SCAN at the lower cutoff, 61 barriers moved by 0.10 eV (root mean square; 12% of their mean), and most where the defect rearranges the film widely. Nine more had saddles whose filled level lay over r²SCAN's conduction edge or within 0.3 eV of it, and at least four of those ionised. Even with their electrons kept at the defect, the nine fell by 25% on average (17% in HSE06 at those structures), and two by over 75%. At the same structures, 31 r²SCAN barriers differed in VASP by 0.05 eV (root mean square; 6%). Against the RPA at the same structures, 36 barriers of defects with H were on average 12% lower in r²SCAN, and 7 to 8% in HSE06 and DD-PBE0, while HISS's scattered by 12%. For 24 of bare vacancies, the root mean square difference was 5% in HSE06 and DD-PBE0, 10% in r²SCAN and 14% in HISS. ", "lab_check": "We found no measured barrier or rate that is known to be this defect's, so these values are unchecked. Models of films' anneals and transistors' drift that were built on like calculations have missed their tests against measurements.", "cell": {"atoms": "In24 Zn48 O84", "side_Å": 12.46, "film's_density_g/cm³": 6.17}, "site": "cell 1, site 98 (In4), an O that was chosen at random, apart from its cell's others", "charges": [{"charge": "+2", "start": {"vacant_O_site_in_the_perfect_film": {"its_metals_(and_how_many_O_each_has)": "In at 2.11 Å (5 O), In at 2.13 Å (5 O), In at 2.26 Å (6 O), In at 2.32 Å (6 O)", "Bader_charge_e": -1.29, "electron's_potential_energy_over_the_mean_at_O_eV": -0.45}}, "search": "12 relaxations at neighbouring places, 42 NEBs and 37 saddles", "hops": [{"hop": "the vacancy moves", "saddles_on_the_way": 3, "at_the_highest": "a rearrangement on the way", "film's_change": {"furthest_move": "O by 2.00 Å", "move_over_0.5_Å": "5 O, 2 Zn and 3 In", "bonds_broken": "4 In–O and 4 Zn–O", "bonds_made": "6 In–O and 4 Zn–O"}, "saddle": {"its_unstable_mode_moves_most": "O", "moving_O's_metals": "Zn at 2.00 Å (4 O), In at 2.11 Å (5 O), In at 2.37 Å (6 O), Zn at 2.42 Å (5 O)", "atoms_within_3.5_Å_of_the_moving_O_xyz": "O 0.00 0.00 0.00; Zn -0.05 -1.98 -0.30; In 2.06 0.41 0.25; In -0.54 2.30 -0.11; Zn -0.44 0.03 -2.38; In -0.75 0.30 2.70; O 1.58 2.42 -0.12; O -0.25 2.21 2.02; O -0.47 2.00 -2.22; O -1.86 -2.52 0.19; O 1.74 -2.73 -0.17; O 2.82 -0.26 -1.63; O -0.11 -1.75 2.82; O 0.20 -2.29 -2.51; O -2.31 -0.33 -2.55", "imaginary_wavenumber_cm⁻¹": 107}, "end": {"metals_about_the_emptied_site": "InZn3"}, "end_over_the_start_eV": {"r²SCAN": -0.85, "HSE06": -0.89, "DD-PBE0": -0.89, "HISS": -0.92, "HSE06, relaxed": -0.9}, "barrier_eV": {"r²SCAN": 0.35, "HSE06": 0.38, "DD-PBE0": 0.38, "HISS": 0.49, "HSE06, relaxed": 0.38}, "barrier's_range_across_methods": {"eV": 0.14, "percent_of_their_mean": 35}, "zero-point_change_eV": -0.05, "other_saddles_that_slow_it": [{"over_r²SCAN's_highest_eV": {"r²SCAN": -0.02, "HSE06": -0.06, "DD-PBE0": -0.06, "HISS": -0.09}, "imaginary_wavenumber_cm⁻¹": 73, "zero-point_change_eV": -0.04, "prefactor_THz": {"100 °C": 33.0, "250 °C": 30.0, "400 °C": 29.0}}, {"over_r²SCAN's_highest_eV": {"r²SCAN": -0.05, "HSE06": -0.07, "DD-PBE0": -0.07, "HISS": -0.13}, "imaginary_wavenumber_cm⁻¹": 65, "zero-point_change_eV": -0.03, "prefactor_THz": {"100 °C": 35.0, "250 °C": 33.0, "400 °C": 32.0}}], "rates": {"100 °C": {"prefactor_THz": 140.0, "log10_of_the_rate_per_second": {"r²SCAN": 8.8, "HSE06": 8.7, "DD-PBE0": 8.7, "HISS": 7.4, "HSE06, relaxed": 8.7}, "range_in_decades": 1.4}, "250 °C": {"prefactor_THz": 120.0, "log10_of_the_rate_per_second": {"r²SCAN": 10.0, "HSE06": 10.0, "DD-PBE0": 10.0, "HISS": 9.1, "HSE06, relaxed": 10.0}, "range_in_decades": 0.9}, "400 °C": {"prefactor_THz": 110.0, "log10_of_the_rate_per_second": {"r²SCAN": 10.7, "HSE06": 10.7, "DD-PBE0": 10.7, "HISS": 10.0, "HSE06, relaxed": 10.7}, "range_in_decades": 0.7}}, "notes": ["Its rates count the other saddles given too, while the barrier and the prefactor beside them are those of r²SCAN's highest alone. A height over it is from single points at both saddles, as the search left them, with spin tested only at a narrow gap. Relaxed HSE06 takes HSE06's."]}, {"hop": "the vacancy moves", "saddles_on_the_way": 3, "film's_change": {"furthest_move": "O by 2.12 Å", "move_over_0.5_Å": "3 O and 1 Zn", "bonds_broken": "2 In–O and 3 Zn–O", "bonds_made": "4 In–O and 2 Zn–O"}, "saddle": {"its_unstable_mode_moves_most": "O", "moving_O's_metals": "Zn at 1.96 Å (5 O), In at 2.09 Å (5 O), In at 2.18 Å (6 O)", "atoms_within_3.5_Å_of_the_moving_O_xyz": "O 0.00 0.00 0.00; Zn -0.60 1.83 -0.36; In 0.67 0.40 1.94; In -0.05 -0.72 -2.05; Zn 2.27 -1.12 -0.30; O 0.86 -2.30 -0.97; O 1.04 -1.84 1.79; O -0.52 2.10 1.76; O -0.60 1.27 -2.45; O -2.61 1.20 -0.37; In -2.78 -0.86 0.17; In -0.29 -2.92 0.65; O 2.37 -0.10 -2.00; O -2.15 -1.19 -1.91", "imaginary_wavenumber_cm⁻¹": 120}, "end": {"metals_about_the_emptied_site": "InZn3"}, "end_over_the_start_eV": {"r²SCAN": -0.37, "HSE06": -0.29, "DD-PBE0": -0.29, "HISS": -0.24, "HSE06, relaxed": -0.29}, "barrier_eV": {"r²SCAN": 0.36, "HSE06": 0.39, "DD-PBE0": 0.4, "HISS": 0.48, "HSE06, relaxed": 0.4}, "barrier's_range_across_methods": {"eV": 0.12, "percent_of_their_mean": 30}, "zero-point_change_eV": -0.06, "other_saddles_that_slow_it": [{"over_r²SCAN's_highest_eV": {"r²SCAN": -0.01, "HSE06": -0.02, "DD-PBE0": -0.02, "HISS": 0.01}, "imaginary_wavenumber_cm⁻¹": 107, "zero-point_change_eV": -0.05, "prefactor_THz": {"100 °C": 140.0, "250 °C": 120.0, "400 °C": 110.0}}, {"over_r²SCAN's_highest_eV": {"r²SCAN": -0.06, "HSE06": -0.09, "DD-PBE0": -0.09, "HISS": -0.12}, "imaginary_wavenumber_cm⁻¹": 65, "zero-point_change_eV": -0.03, "prefactor_THz": {"100 °C": 35.0, "250 °C": 33.0, "400 °C": 32.0}}], "rates": {"100 °C": {"prefactor_THz": 130.0, "log10_of_the_rate_per_second": {"r²SCAN": 8.9, "HSE06": 8.5, "DD-PBE0": 8.5, "HISS": 7.2, "HSE06, relaxed": 8.5}, "range_in_decades": 1.6}, "250 °C": {"prefactor_THz": 110.0, "log10_of_the_rate_per_second": {"r²SCAN": 10.1, "HSE06": 9.9, "DD-PBE0": 9.9, "HISS": 9.0, "HSE06, relaxed": 9.9}, "range_in_decades": 1.1}, "400 °C": {"prefactor_THz": 100.0, "log10_of_the_rate_per_second": {"r²SCAN": 10.8, "HSE06": 10.7, "DD-PBE0": 10.7, "HISS": 10.0, "HSE06, relaxed": 10.6}, "range_in_decades": 0.8}}, "notes": ["Its rates count the other saddles given too, while the barrier and the prefactor beside them are those of r²SCAN's highest alone. A height over it is from single points at both saddles, as the search left them, with spin tested only at a narrow gap. Relaxed HSE06 takes HSE06's."]}, {"hop": "the vacancy moves", "saddles_on_the_way": 4, "film's_change": {"furthest_move": "O by 2.45 Å", "move_over_0.5_Å": "5 O, 3 Zn and 1 In", "bonds_broken": "4 In–O and 5 Zn–O", "bonds_made": "7 In–O and 3 Zn–O"}, "saddle": {"its_unstable_mode_moves_most": "O", "moving_O's_metals": "In at 2.08 Å (5 O), In at 2.11 Å (5 O), In at 2.38 Å (6 O)", "atoms_within_3.5_Å_of_the_moving_O_xyz": "O 0.00 0.00 0.00; In -0.22 -1.55 -1.38; In 0.89 1.87 0.40; In 1.00 -0.67 2.05; O 0.30 1.27 2.43; In -2.63 1.03 -0.69; O 1.30 -0.46 -2.58; O -0.79 -1.87 2.18; O -2.79 0.13 1.20; O -2.25 -2.02 -0.90; O 1.59 2.32 -1.59; O 0.10 -3.45 -0.47; O -0.41 3.46 0.23", "imaginary_wavenumber_cm⁻¹": 118}, "end": {"metals_about_the_emptied_site": "In3Zn"}, "end_over_the_start_eV": {"r²SCAN": -0.51, "HSE06": -0.48, "DD-PBE0": -0.49, "HISS": -0.52, "HSE06, relaxed": -0.48}, "barrier_eV": {"r²SCAN": 0.57, "HSE06": 0.65, "DD-PBE0": 0.65, "HISS": 0.71, "HSE06, relaxed": 0.65}, "barrier's_range_across_methods": {"eV": 0.15, "percent_of_their_mean": 23}, "zero-point_change_eV": -0.01, "rates": {"100 °C": {"prefactor_THz": 7.0, "log10_of_the_rate_per_second": {"r²SCAN": 5.2, "HSE06": 4.1, "DD-PBE0": 4.1, "HISS": 3.2, "HSE06, relaxed": 4.1}, "range_in_decades": 2.0}, "250 °C": {"prefactor_THz": 7.2, "log10_of_the_rate_per_second": {"r²SCAN": 7.4, "HSE06": 6.6, "DD-PBE0": 6.6, "HISS": 6.0, "HSE06, relaxed": 6.6}, "range_in_decades": 1.4}, "400 °C": {"prefactor_THz": 7.3, "log10_of_the_rate_per_second": {"r²SCAN": 8.6, "HSE06": 8.0, "DD-PBE0": 8.0, "HISS": 7.5, "HSE06, relaxed": 8.0}, "range_in_decades": 1.1}}}]}, {"charge": "0", "start": {"vacant_O_site_in_the_perfect_film": {"its_metals_(and_how_many_O_each_has)": "In at 2.11 Å (5 O), In at 2.13 Å (5 O), In at 2.26 Å (6 O), In at 2.32 Å (6 O)", "Bader_charge_e": -1.29, "electron's_potential_energy_over_the_mean_at_O_eV": -0.45}, "trapped_electrons": {"of_the_highest_filled_level": "In with 3 O has 18% (and gains 0.65 e), In with 4 O has 11% (and gains 0.41 e)", "closest_of_those_metals": "In–In at 2.84 Å, against 3.56 in the perfect film"}}, "search": "13 relaxations at neighbouring places, 22 NEBs and 18 saddles", "ionising": "It can give electrons to the conduction band. In r²SCAN the lowest such way found has its top 0.93 eV over the start. That is only an upper bound, and has no rate, since the band lies well over its true edge at this k-point.", "hops": [{"hop": "the vacancy moves", "saddles_on_the_way": 1, "film's_change": {"furthest_move": "O by 1.71 Å", "move_over_0.5_Å": "6 O, 3 Zn and 2 In", "bonds_broken": "2 In–O and 4 Zn–O", "bonds_made": "5 In–O and 1 Zn–O"}, "saddle": {"its_unstable_mode_moves_most": "O", "moving_O's_metals": "In at 2.09 Å (5 O), In at 2.10 Å (4 O), In at 2.34 Å (6 O), In at 2.55 Å (4 O)", "atoms_within_3.5_Å_of_the_moving_O_xyz": "O 0.00 0.00 0.00; In 0.18 1.03 1.81; In -0.57 1.08 -1.72; In -0.70 -2.15 0.61; In 1.46 -1.17 -1.73; O 1.28 -1.89 1.43; O -0.41 -2.21 -1.62; Zn -2.62 0.97 0.21; O -2.39 0.09 -1.69; O -1.96 1.04 2.03; O 2.35 1.31 1.48; O -1.66 2.63 -0.48; O 3.21 -0.42 -0.68; In 3.01 1.69 -0.53"}, "end": {"trapped_electrons": {"of_the_highest_filled_level": "In with 4 O has 21% (and gains 0.65 e), In with 5 O has 10% (and gains 0.30 e)", "closest_of_those_metals": "In–In at 3.11 Å, against 3.26 in the perfect film"}, "metals_about_the_emptied_site": "InZn3"}, "end_over_the_start_eV": {"r²SCAN": -0.07, "HSE06": -0.07, "DD-PBE0": -0.06, "HISS": -0.19, "HSE06, relaxed": -0.06}, "barrier_eV": {"r²SCAN": 0.74, "HSE06": 0.74, "DD-PBE0": 0.74, "HISS": 0.65, "HSE06, relaxed": 0.75}, "barrier's_range_across_methods": {"eV": 0.1, "percent_of_their_mean": 14}, "notes": ["At the end, in r²SCAN, the highest filled level lies over the conduction edge or within 0.3 eV of it, so in a larger cell the band may take its electrons.", "It has no rates, as the start or the saddle has another imaginary mode, or the saddle none."]}]}], "note_on_the_runs": "A run of rough relaxations has up to four, with the time of all and the steps of the longest.", "run_times": ["rough r²SCAN relaxations of a search, in our DFT code, 7 runs (155 atoms): 89 to 289 s each on 8 vCPUs (AMD EPYC).", "rough r²SCAN bands, with their saddles and descents, in our DFT code, 64 runs (155 atoms): 56 to 914 s each on 8 vCPUs (AMD EPYC).", "r²SCAN saddle search and single point, in our DFT code, 5 runs (155 atoms): 183 to 635 s each on 8 vCPUs (AMD EPYC, Intel Xeon).", "single points in HSE06, DD-PBE0, HISS, with the search for lower states, in our DFT code, 2 runs (155 atoms): 648 to 1,377 s each on 16 vCPUs (AMD EPYC, Intel Xeon).", "HSE06 saddle search and single point, in our DFT code, 2 runs (155 atoms): 617 to 1,861 s each on 16 vCPUs (AMD EPYC, Intel Xeon).", "r²SCAN relaxation and single point, in our DFT code, 4 runs (155 atoms): 195 to 414 s each on 8 vCPUs (AMD EPYC, Intel Xeon).", "single points in HSE06, DD-PBE0, HISS, with the search for lower states, in our DFT code, 6 runs (155 atoms): 38 to 52 s each on one H100.", "HSE06 relaxation and single point, in our DFT code, 2 runs (155 atoms): 328 to 378 s each on 16 vCPUs (AMD EPYC).", "the whole cell's rough r²SCAN force constants, by finite differences, in our DFT code, 8 runs (155 atoms): 147 to 189 s each on one H100.", "HSE06 saddle search and single point, in our DFT code, 2 runs (155 atoms): 25 to 27 s each on one H100.", "HSE06 relaxation and single point, in our DFT code, 2 runs (155 atoms): 20 to 21 s each on one H100.", "single points in r²SCAN, HSE06, DD-PBE0, HISS, with the search for lower states, in our DFT code, 4 runs (155 atoms): 46 to 65 s each on one H100."]}